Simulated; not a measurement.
{"series": "Ideal strengths of tetragonal perovskite BaTiO3", "what_changes": "the load", "about": "These values are gathered from the members' own records, and the series may have further members that aren't given here. A pair of members is compared in the methods that have both. The methods disagree on it if two put it in opposite orders, each by more than any stated margin, and it's otherwise too close to tell if one is within that margin. Signs are counted likewise. A percentage is null where the mean size is within the margin. Agreement between methods doesn't show that they're right.", "quantities": [{"quantity": "the peak stress, in GPa", "methods_and_checks": [{"for": ["tension along [0 0 1]", "tension along [1 0 0]", "tension along [1 0 1]", "tension along [1 1 0]", "tension along [1 1 1]"], "about": "The ideal strength is the first peak of the true stress against the engineering strain, along a path that keeps the cell's periodicity and the symmetry that the load leaves. It is an upper bound for a crystal with no defects, and real ones usually fail far below it. Each functional followed its own path in VASP 6.6.1 (a patched build), but any value of HSE06's is an estimate from a single point. On the cases calculated so far, the main method missed its check against published measurements, most of them taken from abstracts or at second hand: the limit in tension should be at least the strength of the best whiskers, nanowires and sheets, and was 2.4 times that at the median of 31 axes. But it was over 10% below in 5, mostly fcc metals along [1 1 0], whose measurements are themselves doubtful. Over all, the order was right in 84% of the pairs whose measurements differ by over 30%."}, {"for": ["shear on (0 0 1) along [0 1 0]", "shear on (0 1 0) along [0 0 1]", "shear on (0 1 0) along [1 0 0]", "shear on (0 1 0) along [1 0 1]", "shear on (0 1 1) along [1 0 0]"], "about": "The ideal strength is the first peak of the true stress against the engineering strain, along a path that keeps the cell's periodicity and the symmetry that the load leaves. It is an upper bound for a crystal with no defects, and real ones usually fail far below it. Each functional followed its own path in VASP 6.6.1 (a patched build), but any value of HSE06's is an estimate from a single point. On the cases calculated so far, the main method missed its check against published measurements, most of them taken from abstracts or at second hand: a crystal's lowest limit in shear differed from the stress at an indenter's first pop-in by 38% (1.9 GPa) at the median of 22 crystals, and was the higher in 12, and the order was right in 83% of the pairs whose measurements differ by over 30%."}], "members": [{"member": "tension along [0 0 1]", "note": "In r²SCAN this structure is unstable, or nearly so, even with no load: its lowest phonon is 3.83i THz at Γ, and its stiffness's least eigenvalue 73 GPa. So the values are those of a crystal that may distort only as far as its cell and symmetry allow. The peak is far out, so a distortion that the path forbids may well set in much earlier. In r²SCAN the structure changes abruptly, or the stress dips, just past 11.9% strain and 3.67 GPa, so its highest stress may be another form's. The functionals peak at very different strains, so they may not fail in the same way.", "r2SCAN": 19.2, "PBEsol": 4.02, "RPBE": 12.0, "HSE06": 17.7}, {"member": "tension along [1 0 0]", "note": "In r²SCAN this structure is unstable, or nearly so, even with no load: its lowest phonon is 3.83i THz at Γ, and its stiffness's least eigenvalue 73 GPa. So the values are those of a crystal that may distort only as far as its cell and symmetry allow.", "r2SCAN": 21.5, "PBEsol": 21.7, "RPBE": 15.8, "HSE06": 20.6}, {"member": "tension along [1 0 1]", "note": "In r²SCAN this structure is unstable, or nearly so, even with no load: its lowest phonon is 3.83i THz at Γ, and its stiffness's least eigenvalue 73 GPa. So the values are those of a crystal that may distort only as far as its cell and symmetry allow. In RPBE the structure changes abruptly, or the stress dips, just past 1.0% strain and 0.15 GPa, so its highest stress may be another form's. The functionals peak at very different strains, so they may not fail in the same way.", "r2SCAN": 8.97, "PBEsol": 9.51, "RPBE": 2.57, "HSE06": 7.88}, {"member": "tension along [1 1 0]", "note": "In r²SCAN this structure is unstable, or nearly so, even with no load: its lowest phonon is 3.83i THz at Γ, and its stiffness's least eigenvalue 73 GPa. So the values are those of a crystal that may distort only as far as its cell and symmetry allow. The peak is far out, so a distortion that the path forbids may well set in much earlier.", "r2SCAN": 51.5, "PBEsol": 49.9, "RPBE": 41.7, "HSE06": 54.8}, {"member": "tension along [1 1 1]", "note": "In r²SCAN this structure is unstable, or nearly so, even with no load: its lowest phonon is 3.83i THz at Γ, and its stiffness's least eigenvalue 73 GPa. So the values are those of a crystal that may distort only as far as its cell and symmetry allow. In r²SCAN the structure changes abruptly, or the stress dips, just past 8.1% strain and 11.9 GPa, so its highest stress may be another form's. In RPBE the structure changes abruptly, or the stress dips, just past 1.0% strain and 0.8 GPa, so its highest stress may be another form's.", "r2SCAN": 12.8, "PBEsol": 13.6, "RPBE": 6.05, "HSE06": 11.2}, {"member": "shear on (0 0 1) along [0 1 0]", "note": "In RPBE there is no peak. The crystal gave way before a strain of 0.35%, so it has no strength under this load that could be resolved. In r²SCAN this structure is unstable, or nearly so, even with no load: its lowest phonon is 3.83i THz at Γ, and its stiffness's least eigenvalue 73 GPa. So the values are those of a crystal that may distort only as far as its cell and symmetry allow.", "r2SCAN": 9.96, "PBEsol": 10.4, "HSE06": 8.41}, {"member": "shear on (0 1 0) along [0 0 1]", "note": "In RPBE there is no peak. The crystal gave way before a strain of 0.35%, so it has no strength under this load that could be resolved. In r²SCAN this structure is unstable, or nearly so, even with no load: its lowest phonon is 3.83i THz at Γ, and its stiffness's least eigenvalue 73 GPa. So the values are those of a crystal that may distort only as far as its cell and symmetry allow.", "r2SCAN": 9.97, "PBEsol": 10.4, "HSE06": 8.45}, {"member": "shear on (0 1 0) along [1 0 0]", "note": "In r²SCAN this structure is unstable, or nearly so, even with no load: its lowest phonon is 3.83i THz at Γ, and its stiffness's least eigenvalue 73 GPa. So the values are those of a crystal that may distort only as far as its cell and symmetry allow.", "r2SCAN": 25.8, "PBEsol": 26.7, "RPBE": 16.4, "HSE06": 24.5}, {"member": "shear on (0 1 0) along [1 0 1]", "note": "In r²SCAN this structure is unstable, or nearly so, even with no load: its lowest phonon is 3.83i THz at Γ, and its stiffness's least eigenvalue 73 GPa. So the values are those of a crystal that may distort only as far as its cell and symmetry allow. In r²SCAN the structure changes abruptly, or the stress dips, just past 1.4% strain and 1.03 GPa, so its highest stress may be another form's. In PBEsol the structure changes abruptly, or the stress dips, just past 1.4% strain and 1.24 GPa, so its highest stress may be another form's. In RPBE the structure changes abruptly, or the stress dips, just past 1.4% strain and 0.08 GPa, so its highest stress may be another form's. The functionals peak at very different strains, so they may not fail in the same way.", "r2SCAN": 12.3, "PBEsol": 10.6, "RPBE": 7.69, "HSE06": 11.8}, {"member": "shear on (0 1 1) along [1 0 0]", "note": "In r²SCAN this structure is unstable, or nearly so, even with no load: its lowest phonon is 3.83i THz at Γ, and its stiffness's least eigenvalue 73 GPa. So the values are those of a crystal that may distort only as far as its cell and symmetry allow. In PBEsol the structure changes abruptly, or the stress dips, just past 1.4% strain and 1.26 GPa, so its highest stress may be another form's. In RPBE the structure changes abruptly, or the stress dips, just past 1.4% strain and 0.24 GPa, so its highest stress may be another form's.", "r2SCAN": 12.8, "PBEsol": 13.2, "RPBE": 6.49, "HSE06": 11.8}], "agreement": {"margin": 0.2, "all methods": {"on_each_member's_sign": {"agree": 10, "disagree": 0}, "on_each_pair's_order": {"agree": 33, "disagree": 9, "too_close_to_tell": 3}}, "PBEsol against r2SCAN": {"on_each_member's_sign": {"agree": 10, "disagree": 0}, "on_each_pair's_order": {"agree": 35, "disagree": 6, "too_close_to_tell": 4}, "mean_difference": -1.48, "mean_absolute_difference_as_percent_of_the_mean_size": 12.0, "mean_absolute_difference_in_changes_between_members_as_percent_of_their_mean_size": 30.4}, "HSE06 against r2SCAN": {"on_each_member's_sign": {"agree": 10, "disagree": 0}, "on_each_pair's_order": {"agree": 41, "disagree": 1, "too_close_to_tell": 3}, "mean_difference": -0.766, "mean_absolute_difference_as_percent_of_the_mean_size": 7.7, "mean_absolute_difference_in_changes_between_members_as_percent_of_their_mean_size": 9.8}, "RPBE against r2SCAN": {"on_each_member's_sign": {"agree": 8, "disagree": 0}, "on_each_pair's_order": {"agree": 25, "disagree": 2, "too_close_to_tell": 1}, "mean_difference": -7.02, "mean_absolute_difference_as_percent_of_the_mean_size": 34.1, "mean_absolute_difference_in_changes_between_members_as_percent_of_their_mean_size": 14.5}}}, {"quantity": "the strain at the peak, in per cent", "methods_and_checks": [{"for": ["tension along [0 0 1]", "tension along [1 0 0]", "tension along [1 0 1]", "tension along [1 1 0]", "tension along [1 1 1]"], "about": "The ideal strength is the first peak of the true stress against the engineering strain, along a path that keeps the cell's periodicity and the symmetry that the load leaves. It is an upper bound for a crystal with no defects, and real ones usually fail far below it. Each functional followed its own path in VASP 6.6.1 (a patched build), but any value of HSE06's is an estimate from a single point. On the cases calculated so far, the main method missed its check against published measurements, most of them taken from abstracts or at second hand: the limit in tension should be at least the strength of the best whiskers, nanowires and sheets, and was 2.4 times that at the median of 31 axes. But it was over 10% below in 5, mostly fcc metals along [1 1 0], whose measurements are themselves doubtful. Over all, the order was right in 84% of the pairs whose measurements differ by over 30%."}, {"for": ["shear on (0 0 1) along [0 1 0]", "shear on (0 1 0) along [0 0 1]", "shear on (0 1 0) along [1 0 0]", "shear on (0 1 0) along [1 0 1]", "shear on (0 1 1) along [1 0 0]"], "about": "The ideal strength is the first peak of the true stress against the engineering strain, along a path that keeps the cell's periodicity and the symmetry that the load leaves. It is an upper bound for a crystal with no defects, and real ones usually fail far below it. Each functional followed its own path in VASP 6.6.1 (a patched build), but any value of HSE06's is an estimate from a single point. On the cases calculated so far, the main method missed its check against published measurements, most of them taken from abstracts or at second hand: a crystal's lowest limit in shear differed from the stress at an indenter's first pop-in by 38% (1.9 GPa) at the median of 22 crystals, and was the higher in 12, and the order was right in 83% of the pairs whose measurements differ by over 30%."}], "members": [{"member": "tension along [0 0 1]", "note": "In r²SCAN this structure is unstable, or nearly so, even with no load: its lowest phonon is 3.83i THz at Γ, and its stiffness's least eigenvalue 73 GPa. So the values are those of a crystal that may distort only as far as its cell and symmetry allow. The peak is far out, so a distortion that the path forbids may well set in much earlier. In r²SCAN the structure changes abruptly, or the stress dips, just past 11.9% strain and 3.67 GPa, so its highest stress may be another form's. The functionals peak at very different strains, so they may not fail in the same way.", "r2SCAN": 53.6, "PBEsol": 10.0, "RPBE": 40.0}, {"member": "tension along [1 0 0]", "note": "In r²SCAN this structure is unstable, or nearly so, even with no load: its lowest phonon is 3.83i THz at Γ, and its stiffness's least eigenvalue 73 GPa. So the values are those of a crystal that may distort only as far as its cell and symmetry allow.", "r2SCAN": 25.0, "PBEsol": 25.0, "RPBE": 25.0}, {"member": "tension along [1 0 1]", "note": "In r²SCAN this structure is unstable, or nearly so, even with no load: its lowest phonon is 3.83i THz at Γ, and its stiffness's least eigenvalue 73 GPa. So the values are those of a crystal that may distort only as far as its cell and symmetry allow. In RPBE the structure changes abruptly, or the stress dips, just past 1.0% strain and 0.15 GPa, so its highest stress may be another form's. The functionals peak at very different strains, so they may not fail in the same way.", "r2SCAN": 12.5, "PBEsol": 11.9, "RPBE": 5.3}, {"member": "tension along [1 1 0]", "note": "In r²SCAN this structure is unstable, or nearly so, even with no load: its lowest phonon is 3.83i THz at Γ, and its stiffness's least eigenvalue 73 GPa. So the values are those of a crystal that may distort only as far as its cell and symmetry allow. The peak is far out, so a distortion that the path forbids may well set in much earlier.", "r2SCAN": 42.5, "PBEsol": 42.5, "RPBE": 42.5}, {"member": "tension along [1 1 1]", "note": "In r²SCAN this structure is unstable, or nearly so, even with no load: its lowest phonon is 3.83i THz at Γ, and its stiffness's least eigenvalue 73 GPa. So the values are those of a crystal that may distort only as far as its cell and symmetry allow. In r²SCAN the structure changes abruptly, or the stress dips, just past 8.1% strain and 11.9 GPa, so its highest stress may be another form's. In RPBE the structure changes abruptly, or the stress dips, just past 1.0% strain and 0.8 GPa, so its highest stress may be another form's.", "r2SCAN": 11.9, "PBEsol": 12.5, "RPBE": 12.5}, {"member": "shear on (0 0 1) along [0 1 0]", "note": "In RPBE there is no peak. The crystal gave way before a strain of 0.35%, so it has no strength under this load that could be resolved. In r²SCAN this structure is unstable, or nearly so, even with no load: its lowest phonon is 3.83i THz at Γ, and its stiffness's least eigenvalue 73 GPa. So the values are those of a crystal that may distort only as far as its cell and symmetry allow.", "r2SCAN": 14.0, "PBEsol": 14.0}, {"member": "shear on (0 1 0) along [0 0 1]", "note": "In RPBE there is no peak. The crystal gave way before a strain of 0.35%, so it has no strength under this load that could be resolved. In r²SCAN this structure is unstable, or nearly so, even with no load: its lowest phonon is 3.83i THz at Γ, and its stiffness's least eigenvalue 73 GPa. So the values are those of a crystal that may distort only as far as its cell and symmetry allow.", "r2SCAN": 14.8, "PBEsol": 14.0}, {"member": "shear on (0 1 0) along [1 0 0]", "note": "In r²SCAN this structure is unstable, or nearly so, even with no load: its lowest phonon is 3.83i THz at Γ, and its stiffness's least eigenvalue 73 GPa. So the values are those of a crystal that may distort only as far as its cell and symmetry allow.", "r2SCAN": 22.8, "PBEsol": 24.5, "RPBE": 24.5}, {"member": "shear on (0 1 0) along [1 0 1]", "note": "In r²SCAN this structure is unstable, or nearly so, even with no load: its lowest phonon is 3.83i THz at Γ, and its stiffness's least eigenvalue 73 GPa. So the values are those of a crystal that may distort only as far as its cell and symmetry allow. In r²SCAN the structure changes abruptly, or the stress dips, just past 1.4% strain and 1.03 GPa, so its highest stress may be another form's. In PBEsol the structure changes abruptly, or the stress dips, just past 1.4% strain and 1.24 GPa, so its highest stress may be another form's. In RPBE the structure changes abruptly, or the stress dips, just past 1.4% strain and 0.08 GPa, so its highest stress may be another form's. The functionals peak at very different strains, so they may not fail in the same way.", "r2SCAN": 35.9, "PBEsol": 15.8, "RPBE": 35.0}, {"member": "shear on (0 1 1) along [1 0 0]", "note": "In r²SCAN this structure is unstable, or nearly so, even with no load: its lowest phonon is 3.83i THz at Γ, and its stiffness's least eigenvalue 73 GPa. So the values are those of a crystal that may distort only as far as its cell and symmetry allow. In PBEsol the structure changes abruptly, or the stress dips, just past 1.4% strain and 1.26 GPa, so its highest stress may be another form's. In RPBE the structure changes abruptly, or the stress dips, just past 1.4% strain and 0.24 GPa, so its highest stress may be another form's.", "r2SCAN": 15.8, "PBEsol": 17.5, "RPBE": 11.4}], "agreement": {"margin": 2.0, "all methods": {"on_each_member's_sign": {"agree": 10, "disagree": 0}, "on_each_pair's_order": {"agree": 22, "disagree": 10, "too_close_to_tell": 13}}, "PBEsol against r2SCAN": {"on_each_member's_sign": {"agree": 10, "disagree": 0}, "on_each_pair's_order": {"agree": 23, "disagree": 10, "too_close_to_tell": 12}, "mean_difference": -6.11, "mean_absolute_difference_as_percent_of_the_mean_size": 27.8, "mean_absolute_difference_in_changes_between_members_as_percent_of_their_mean_size": 77.7}, "RPBE against r2SCAN": {"on_each_member's_sign": {"agree": 8, "disagree": 0}, "on_each_pair's_order": {"agree": 24, "disagree": 1, "too_close_to_tell": 3}, "mean_difference": -2.98, "mean_absolute_difference_as_percent_of_the_mean_size": 12.9, "mean_absolute_difference_in_changes_between_members_as_percent_of_their_mean_size": 31.8}}}]}